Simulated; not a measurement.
{"formula": "BaSnTe2", "space_group": "P2_1/c", "property": "dielectric response", "method": {"name": "r²SCAN perturbation theory for the field, and r²SCAN+rVV10 finite displacements for the vibrations, at 0 K", "program": "dft", "known_error": "In our tests against measurements, in r²SCAN, electronic permittivities of main-group and closed-shell compounds were typically 4% too high (65 crystals), and static ones under 20 were 4% off (85, mostly measured at room temperature)."}, "notes": ["The indices and the reflectance, at normal incidence, hold well below the gap and above the vibrations, and the polarisability is by Clausius and Mossotti's relation. A single permittivity is a mean over directions, and the single index and the reflectance follow from the mean electronic permittivity. The principal indices are listed lowest first, and the birefringence is their spread.", "Tensors have x along a and y in the plane of a and b, and a Born tensor is that of the atom at its site's listed position, with a row for each direction of the field. An element's sites are numbered in the structure's order.", "The listed frequencies are harmonic, at Γ and transverse, with each degenerate set given once. Stability away from Γ wasn't calculated.", "The values leave out spin–orbit coupling.", "The remaining notes are on the crystal's structure and ground state.", "The gap in r²SCAN+rVV10 is typically 20 to 30% too narrow, by our tests."], "caution": "The crystal's structure or ground state is in some doubt; see the notes after the results.", "structure": {"cell": {"a": 6.802, "b": 12.942, "c": 6.847, "beta": 98.03}, "sites": [["Ba", "4e", 0.1082, 0.1045, 0.2879], ["Sn", "4e", 0.5773, 0.135, 0.8346], ["Te", "4e", 0.1495, 0.1306, 0.7961], ["Te", "4e", 0.3848, 0.6433, 0.0989]], "relaxed_in": "r²SCAN+rVV10", "starting_structure": "a guess, made by putting other elements into another crystal's structure, and relaxing or resizing it with learned potentials"}, "values": {"static_permittivity": 17.7, "electronic_permittivity": 9.29, "ionic_permittivity": 8.38, "refractive_index": 3.05, "principal_refractive_indices": [2.936, 2.962, 3.235], "birefringence": 0.298, "reflectance_below_the_gap": 0.256, "electronic_polarisability_Å3_per_formula_unit": 26.2, "static_permittivity_tensor": [[15.2, 0, -0.6], [0, 17.8, 0], [-0.6, 0, 19.9]], "electronic_permittivity_tensor": [[8.99, 0, -0.57], [0, 8.62, 0], [-0.57, 0, 10.2]], "born_charges_e": [{"site": "Ba", "mean": 2.84, "tensor": [[2.85, 0.43, 0.02], [-0.09, 3.01, 0.08], [0.08, 0.09, 2.66]]}, {"site": "Sn", "mean": 2.29, "tensor": [[2.24, 0.4, -0.39], [0.9, 1.76, 0.26], [-0.61, 0.67, 2.87]]}, {"site": "Te1", "mean": -2.5, "tensor": [[-3.17, -0.15, 0.01], [-0.34, -2.28, -0.09], [0.1, -0.05, -2.05]]}, {"site": "Te2", "mean": -2.63, "tensor": [[-1.92, -0.12, 0.36], [0.09, -2.49, -0.35], [0.43, -0.74, -3.48]]}], "infrared_active_frequencies_cm-1": [21, 35, 38, 50, 52, 52, 56, 61, 93, 95, 102, 103, 106, 112, 116, 116, 119, 131, 133, 143, 148], "permittivity_that_each_adds": [0.84, 0.36, 0.02, 0.19, 0.13, 0.73, 0.75, 0.04, 0.54, 0.95, 0.41, 0.43, 0.08, 0.59, 0.27, 0.78, 0.11, 0.37, 0.41, 0.31, 0.05], "other_optical_frequencies_cm-1": [23, 24, 30, 35, 39, 45, 45, 48, 50, 65, 66, 82, 97, 98, 106, 107, 113, 117, 121, 123, 131, 137, 144, 154], "highest_polar_longitudinal_frequency_cm-1": 158}, "ground_state": {"method": "r²SCAN+rVV10", "program": "dft", "energy_above_hull_meV_per_atom": 24, "magnetic_order": "none"}, "notes_on_the_results": {"notes": ["Of the 8.38 that the ions add to the mean permittivity, 0.95 comes from the vibration at 95 cm⁻¹ (kinetic energy 48% Te, 33% Sn and 19% Ba), 0.84 from that at 21 cm⁻¹ (43% Te, 42% Ba and 14% Sn) and 0.78 from that at 116 cm⁻¹ (54% Te and 46% Ba). The polar vibrations' mean frequency, weighted by what each adds and taken over inverse squares, is 50 cm⁻¹.", "The lowest optical vibration's kinetic energy is 43% Te, 42% Ba and 14% Sn, and the highest one's 50% Sn and 48% Te.", "The structure's symmetry forbids piezoelectricity.", "The remaining notes are on the crystal's structure and ground state.", "The crystal's relaxation moved far from the starting structure."]}, "run_times": {"this_property": ["r²SCAN+rVV10 finite-difference Γ-point phonons with their ground state (16 atoms, 36 k-points): 1.8 min on 16 vCPUs (AMD EPYC).", "r²SCAN DFPT permittivity and Born charges with their ground state (16 atoms, 36 k-points, 256-point k-mesh for the density and further k-points of its own for the field's response): 14 min on 16 vCPUs (Intel Xeon).", "Together these used 4.1 vCPU-hours."]}}